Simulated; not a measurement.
{"material": "R-3m Ba₂NF(0001) on P6₃/mmc Zr₂N₂S(0001)", "family": "junctions of semiconductors and insulators", "design": {"substrate": "Zr2N2S", "film": "Ba2NF", "fit": 1}, "method": "One abrupt interface between two stoichiometric slabs in vacuum, at 0 K, with the film strained to the substrate. Indices are on the axes of each space group's standard setting. Each crystal was relaxed beforehand in r²SCAN+rVV10 in VASP. The learned potential PET-MAD ranked its faces and endings, and with D3 chose the arrangement, and but for magnetic metals and some other magnets set the film's thinning and inner displacements and each slab's far face, which DFT holds as they are. r²SCAN+rVV10 in our DFT code (PAW, 480 eV, dipole correction) relaxed up to 6 Å on each side of the interface, and the same atoms of each slab alone, for up to three pairs of endings. The values are those of the pair with the highest work of separation less the cost of its two cuts, which is the potential's less what the bare slabs gain in DFT. Band edges are those of the unstrained bulk crystals in HSE06, plus any spin–orbit shift from r²SCAN in VASP, lined up by the atoms' potentials in each slab's middle, and followed to the interface along any field there.", "check_against_measurements": {"summary": "The valence offsets were compared with published measurements on 103 pairs, whatever face was measured, and the conduction offsets on 40, many of them derived from measured gaps. They were 0.91 and 0.93 eV off (root mean square). Half of the valence offsets were within 0.38 eV, but 19 missed by over 1 eV, and the worst by 3.9 eV. Sorted afterwards, those with a face that is said to be made neutral by a partly filled plane, or with a warning of a field, did no better than predicting no change, and those with a gap of over 6 eV were about 1.2 eV off. The work and the dipole are unchecked. About a fifth of the library was added after this comparison: most of its magnets, ordered alloys and semimetals, every crystal of over 24 atoms, and those with Pr, Nd or a noble gas.", "properties": {"valence offset": {"bar": "missed, with a mean error in a change of 0.92 eV, against a bar of 0.35 and 1.76 for predicting no change", "least_change_taken_as_resolved": "0.95 eV"}, "conduction offset": {"bar": "missed, with a mean error in a change of 0.70 eV, against a bar of 0.35 and 1.42 for predicting no change", "least_change_taken_as_resolved": "0.95 eV"}}}, "known_limit": "Our DFT code often warns that a k-mesh, which is shifted off Γ, lacks the crystal's symmetry. For 107 bulk crystals with that warning, the HSE06 gaps were within 0.1 eV of VASP's. Its effect on the slabs is untested.", "warnings": ["Nothing tests how far the two crystals would react in time, or whether this interface could be grown. Other faces, endings or oxygen contents can give very different values."], "caution": "Some of these results are doubtful; see the notes after them.", "substrate": {"formula": "Zr2N2S", "space_group": "P6_3/mmc", "lattice_lengths_A": [3.612, 3.612, 12.842], "face": "(0001)", "cells_in_the_ending": 1, "outer_planes_before_relaxing": "N, Zr at 0.4 Å, S at 2.3 Å", "on_the_relaxed_bare_face": "each element's outermost atom lies at a depth of 0.0 Å for N, 0.5 Å for Zr and 2.4 Å for S", "hse06_gap_eV": 1.43, "r2scan_rvv10_gap_without_spin_orbit_coupling_eV": 0.88, "spin_orbit_coupling_included": true, "bare_ionisation_energy_eV": 5.73, "bare_electron_affinity_eV": 4.3}, "film": {"formula": "Ba2NF", "space_group": "R-3m", "lattice_lengths_A": [3.977, 3.977, 19.709], "face": "(0001)", "cells_in_the_ending": 2, "outer_planes_before_relaxing": "F, Ba₂ at 1.8 Å", "on_the_relaxed_bare_face": "each element's outermost atom lies at a depth of 0.0 Å for F, 1.1 Å for Ba and 2.6 Å for N", "note": "The lattice lengths are the unstrained crystal's, and the bare levels the strained film's.", "hse06_gap_eV": 1.84, "r2scan_rvv10_gap_without_spin_orbit_coupling_eV": 1.1, "spin_orbit_coupling_included": true, "bare_ionisation_energy_eV": 3.07, "bare_electron_affinity_eV": 1.24}, "fit": "6 cells of Ba₂NF(0001) on 8 of Zr₂N₂S(0001), with [1-100] along [11-20], in 90.4 Å² and 256 atoms; the film is strained by +4.9% and +4.9% in the plane and −7.4% along its normal", "values": {"valence_offset_eV": 0.66, "conduction_offset_eV": 1.06, "work_of_separation_J_per_m2": 0.89, "shortest_distance_across_A": 2.08, "interface_dipole_eV": -2.0, "alignment": "staggered (type II), with the lower conduction edge in Zr₂N₂S and the higher valence edge in Ba₂NF"}, "standard_errors": {}, "definitions": {"valence_offset_eV": "The film's valence edge less the substrate's.", "conduction_offset_eV": "The film's conduction edge less the substrate's.", "work_of_separation_J_per_m2": "The energy to part the interface into two relaxed slabs, with the film still strained.", "shortest_distance_across_A": "The shortest distance between an atom of the substrate and one of the film.", "interface_dipole_eV": "How far joining raises the film's levels against the substrate's, from where a common vacuum level puts them."}, "search": ["the learned potential PET-MAD, with D3's dispersion, relaxed 32 placings, and has a work of separation of 0.93 J/m² for this one", "Zr₂N₂S ends, before relaxing and in one cell of its face, in N, Zr at 0.4 Å, S at 2.3 Å", "Ba₂NF(0001) is made neutral by a partly filled outer plane, and ends, before relaxing and in 2 cells of its face, in F, Ba₂ at 1.8 Å"], "other_endings": [], "bonding": "shortest distance across 2.08 Å (F–Zr, the film's atom first); contacts within 1.17 times their covalent radii and 0.7 Å of both atoms' shortest: F–Zr 3.3 per nm² at 2.08–2.13 Å, Ba–N 3.3 per nm² at 3.10–3.25 Å, Ba–Zr 3.3 per nm² at 3.61–3.88 Å", "structure": {"cell_A": [[7.223, 0.0, 0.0], [0.0, 12.511, 0.0], [0.0, 0.0, 64.0]], "symbols": "N Zr S Zr N N Zr S Zr N N Zr S Zr N N Zr S Zr N N Zr S Zr N N Zr S Zr N N Zr S Zr N N Zr S Zr N N Zr S Zr N N Zr S Zr N N Zr S Zr N N Zr S Zr N N Zr S Zr N N Zr S Zr N N Zr S Zr N N Zr S Zr N N Zr S Zr N N Zr S Zr N N Zr S Zr N N Zr S Zr N N Zr S Zr N N Zr S Zr N N Zr S Zr N N Zr S Zr N N Zr S Zr N N Zr S Zr N N Zr S Zr N N Zr S Zr N N Zr S Zr N N Zr S Zr N N Zr S Zr N N Zr S Zr N F Ba Ba N N Ba Ba F F Ba Ba N N Ba Ba F F Ba Ba N N Ba Ba F F Ba Ba N N Ba Ba F F Ba Ba N N Ba Ba F F Ba Ba N N Ba Ba F F Ba Ba N N Ba Ba F F Ba Ba N N Ba Ba F F Ba Ba N N Ba Ba F F Ba Ba N N Ba Ba F F Ba Ba N N Ba Ba F F Ba Ba N N Ba Ba F", "substrate_atoms": 160, "positions_from_the_learned_potential_A": [[1.81, 1.05, 7.04], [0.0, 2.09, 7.58], [0.0, 0.0, 9.45], [7.22, 2.09, 11.35], [1.81, 1.04, 11.78], [0.0, 2.09, 13.52], [1.81, 1.04, 13.97], [0.0, 0.0, 15.86], [1.81, 1.04, 17.76], [0.0, 2.09, 18.2], [1.81, 1.04, 19.95], [0.0, 2.09, 20.39], [0.0, 0.0, 22.28], [0.0, 2.09, 24.18], [1.81, 1.04, 24.62], [0.0, 2.08, 26.37], [1.81, 1.05, 26.79], [0.04, 12.51, 28.73], [1.8, 1.03, 30.72], [7.11, 2.16, 31.14], [5.42, 1.05, 7.04], [3.61, 2.09, 7.58], [3.61, 0.0, 9.45], [3.61, 2.09, 11.35], [5.42, 1.04, 11.78], [3.61, 2.09, 13.52], [5.42, 1.04, 13.97], [3.61, 0.0, 15.86], [5.42, 1.04, 17.76], [3.61, 2.09, 18.2], [5.42, 1.04, 19.95], [3.61, 2.09, 20.39], [3.61, 0.0, 22.28], [3.61, 2.09, 24.18], [5.42, 1.04, 24.62], [3.61, 2.09, 26.37], [5.42, 1.05, 26.77], [3.6, 12.49, 28.69], [5.45, 1.04, 30.46], [3.69, 1.98, 31.06], [3.61, 4.18, 7.04], [1.81, 5.22, 7.58], [1.81, 3.13, 9.45], [1.8, 5.21, 11.35], [3.61, 4.17, 11.78], [1.81, 5.21, 13.52], [3.61, 4.17, 13.97], [1.81, 3.13, 15.86], [3.61, 4.17, 17.76], [1.81, 5.21, 18.2], [3.61, 4.17, 19.95], [1.81, 5.21, 20.39], [1.81, 3.13, 22.28], [1.81, 5.21, 24.18], [3.61, 4.17, 24.62], [1.8, 5.21, 26.38], [3.61, 4.17, 26.8], [1.81, 3.09, 28.77], [3.54, 4.13, 30.72], [1.66, 5.2, 31.07], [1.81, 7.31, 7.04], [0.0, 8.35, 7.58], [0.0, 6.26, 9.45], [7.22, 8.34, 11.35], [1.81, 7.3, 11.78], [0.0, 8.34, 13.52], [1.81, 7.3, 13.97], [0.0, 6.26, 15.86], [1.81, 7.3, 17.76], [0.0, 8.34, 18.2], [1.81, 7.3, 19.95], [0.0, 8.34, 20.39], [0.0, 6.26, 22.28], [0.0, 8.34, 24.18], [1.81, 7.3, 24.62], [0.01, 8.34, 26.36], [1.81, 7.3, 26.8], [7.2, 6.29, 28.7], [1.84, 7.3, 30.74], [7.21, 8.36, 31.21], [0.0, 4.18, 7.04], [5.42, 5.22, 7.58], [5.42, 3.13, 9.45], [5.41, 5.21, 11.35], [0.0, 4.17, 11.78], [5.42, 5.21, 13.52], [0.0, 4.17, 13.97], [5.42, 3.13, 15.86], [0.0, 4.17, 17.76], [5.42, 5.21, 18.2], [0.0, 4.17, 19.95], [5.42, 5.21, 20.39], [5.42, 3.13, 22.28], [5.42, 5.21, 24.18], [0.0, 4.17, 24.62], [5.41, 5.21, 26.37], [7.22, 4.17, 26.78], [5.38, 3.15, 28.69], [7.13, 4.21, 30.45], [5.37, 5.27, 31.21], [5.42, 7.31, 7.04], [3.61, 8.35, 7.58], [3.61, 6.26, 9.45], [3.61, 8.34, 11.35], [5.42, 7.3, 11.78], [3.61, 8.34, 13.52], [5.42, 7.3, 13.97], [3.61, 6.26, 15.86], [5.42, 7.3, 17.76], [3.61, 8.34, 18.2], [5.42, 7.3, 19.95], [3.61, 8.34, 20.39], [3.61, 6.26, 22.28], [3.61, 8.34, 24.18], [5.42, 7.3, 24.62], [3.61, 8.34, 26.37], [5.42, 7.3, 26.78], [3.58, 6.26, 28.79], [5.44, 7.33, 30.5], [3.78, 8.46, 31.11], [3.61, 10.44, 7.04], [1.81, 11.48, 7.58], [1.81, 9.39, 9.45], [1.8, 11.47, 11.35], [3.61, 10.43, 11.78], [1.81, 11.47, 13.52], [3.61, 10.43, 13.97], [1.81, 9.38, 15.86], [3.61, 10.43, 17.76], [1.81, 11.47, 18.2], [3.61, 10.43, 19.95], [1.81, 11.47, 20.39], [1.81, 9.38, 22.28], [1.81, 11.47, 24.18], [3.61, 10.43, 24.62], [1.81, 11.47, 26.36], [3.61, 10.43, 26.77], [1.82, 9.35, 28.73], [3.67, 10.45, 30.46], [1.8, 11.37, 31.18], [0.0, 10.44, 7.04], [5.42, 11.48, 7.58], [5.42, 9.39, 9.45], [5.41, 11.47, 11.35], [0.0, 10.43, 11.78], [5.42, 11.47, 13.52], [0.0, 10.43, 13.97], [5.42, 9.38, 15.86], [0.0, 10.43, 17.76], [5.42, 11.47, 18.2], [0.0, 10.43, 19.95], [5.42, 11.47, 20.39], [5.42, 9.38, 22.28], [5.42, 11.47, 24.18], [0.0, 10.43, 24.62], [5.42, 11.47, 26.36], [0.01, 10.43, 26.77], [5.45, 9.4, 28.67], [0.03, 10.4, 30.51], [5.47, 11.46, 31.19], [4.0, 1.65, 56.96], [6.29, 1.65, 55.68], [2.92, 12.08, 55.83], [5.18, 12.08, 54.35], [1.57, 1.64, 54.12], [0.41, 12.08, 52.82], [3.9, 1.65, 52.84], [2.77, 12.07, 51.03], [6.38, 1.65, 51.03], [5.17, 12.08, 49.43], [1.56, 1.65, 49.43], [3.97, 1.65, 47.99], [0.36, 12.07, 47.99], [6.38, 1.65, 46.56], [2.76, 12.07, 46.56], [1.56, 1.65, 44.95], [5.18, 12.07, 44.95], [3.97, 1.65, 43.34], [0.36, 12.08, 43.34], [2.77, 12.07, 41.91], [6.38, 1.65, 41.91], [5.17, 12.07, 40.47], [1.56, 1.65, 40.47], [0.36, 12.07, 38.86], [3.97, 1.65, 38.86], [2.72, 12.08, 36.92], [6.41, 1.6, 37.0], [1.43, 9.96, 35.4], [5.16, 12.07, 35.59], [3.77, 9.82, 34.02], [0.25, 11.92, 34.03], [1.74, 1.19, 32.82], [4.0, 5.82, 56.96], [6.29, 5.82, 55.68], [2.92, 3.74, 55.83], [5.18, 3.74, 54.35], [1.57, 5.81, 54.12], [0.41, 3.74, 52.82], [3.9, 5.82, 52.84], [2.77, 3.73, 51.03], [6.38, 5.82, 51.03], [5.17, 3.74, 49.43], [1.56, 5.82, 49.43], [3.97, 5.82, 47.99], [0.36, 3.73, 47.99], [6.38, 5.82, 46.56], [2.76, 3.73, 46.56], [1.56, 5.82, 44.95], [5.18, 3.73, 44.95], [3.97, 5.82, 43.34], [0.36, 3.74, 43.34], [2.77, 3.73, 41.91], [6.38, 5.82, 41.91], [5.17, 3.73, 40.47], [1.56, 5.82, 40.47], [0.36, 3.73, 38.86], [3.97, 5.82, 38.86], [2.85, 3.68, 37.06], [6.5, 5.6, 37.08], [1.61, 1.71, 35.8], [5.33, 3.72, 35.65], [4.02, 1.65, 34.06], [0.59, 3.58, 34.08], [3.19, 3.89, 32.83], [4.0, 9.99, 56.96], [6.29, 9.99, 55.68], [2.92, 7.91, 55.83], [5.18, 7.91, 54.35], [1.57, 9.98, 54.12], [0.41, 7.91, 52.82], [3.9, 9.99, 52.84], [2.77, 7.9, 51.03], [6.38, 9.99, 51.03], [5.17, 7.91, 49.43], [1.56, 9.99, 49.43], [3.97, 9.99, 47.99], [0.36, 7.9, 47.99], [6.38, 9.99, 46.56], [2.76, 7.9, 46.56], [1.56, 9.99, 44.95], [5.18, 7.9, 44.95], [3.97, 9.99, 43.34], [0.36, 7.91, 43.34], [2.77, 7.9, 41.91], [6.38, 9.99, 41.91], [5.17, 7.9, 40.47], [1.56, 9.99, 40.47], [0.36, 7.9, 38.86], [3.97, 9.99, 38.86], [2.7, 7.84, 37.04], [6.19, 10.02, 37.01], [1.58, 5.73, 35.78], [4.94, 8.13, 35.55], [4.04, 5.87, 34.19], [0.21, 7.91, 34.23], [2.22, 7.32, 32.82]], "relaxed_positions_A": [[1.81, 1.05, 7.04], [0.0, 2.09, 7.58], [0.0, 0.0, 9.45], [7.22, 2.09, 11.35], [1.81, 1.04, 11.78], [0.0, 2.09, 13.52], [1.81, 1.04, 13.97], [0.0, 0.0, 15.86], [1.81, 1.04, 17.76], [0.0, 2.09, 18.2], [1.81, 1.04, 19.95], [0.0, 2.09, 20.39], [0.0, 0.0, 22.28], [0.0, 2.09, 24.18], [1.81, 1.04, 24.62], [0.0, 2.09, 26.37], [1.81, 1.05, 26.81], [0.03, 12.51, 28.72], [1.8, 1.03, 30.73], [7.13, 2.16, 31.13], [5.42, 1.05, 7.04], [3.61, 2.09, 7.58], [3.61, 0.0, 9.45], [3.61, 2.09, 11.35], [5.42, 1.04, 11.78], [3.61, 2.09, 13.52], [5.42, 1.04, 13.97], [3.61, 0.0, 15.86], [5.42, 1.04, 17.76], [3.61, 2.09, 18.2], [5.42, 1.04, 19.95], [3.61, 2.09, 20.39], [3.61, 0.0, 22.28], [3.61, 2.09, 24.18], [5.42, 1.04, 24.62], [3.61, 2.09, 26.37], [5.42, 1.05, 26.79], [3.6, 12.5, 28.69], [5.45, 1.05, 30.48], [3.69, 1.99, 31.04], [3.61, 4.18, 7.04], [1.81, 5.22, 7.58], [1.81, 3.13, 9.45], [1.8, 5.21, 11.35], [3.61, 4.17, 11.78], [1.81, 5.21, 13.52], [3.61, 4.17, 13.97], [1.81, 3.13, 15.86], [3.61, 4.17, 17.76], [1.81, 5.21, 18.2], [3.61, 4.17, 19.95], [1.81, 5.21, 20.39], [1.81, 3.13, 22.28], [1.81, 5.21, 24.18], [3.61, 4.17, 24.62], [1.8, 5.21, 26.38], [3.61, 4.17, 26.82], [1.81, 3.1, 28.75], [3.55, 4.14, 30.74], [1.67, 5.2, 31.06], [1.81, 7.31, 7.04], [0.0, 8.35, 7.58], [0.0, 6.26, 9.45], [7.22, 8.34, 11.35], [1.81, 7.3, 11.78], [0.0, 8.34, 13.52], [1.81, 7.3, 13.97], [0.0, 6.26, 15.86], [1.81, 7.3, 17.76], [0.0, 8.34, 18.2], [1.81, 7.3, 19.95], [0.0, 8.34, 20.39], [0.0, 6.26, 22.28], [0.0, 8.34, 24.18], [1.81, 7.3, 24.62], [0.0, 8.34, 26.36], [1.81, 7.3, 26.81], [7.21, 6.29, 28.69], [1.84, 7.3, 30.75], [7.21, 8.36, 31.19], [0.0, 4.18, 7.04], [5.42, 5.22, 7.58], [5.42, 3.13, 9.45], [5.41, 5.21, 11.35], [0.0, 4.17, 11.78], [5.42, 5.21, 13.52], [0.0, 4.17, 13.97], [5.42, 3.13, 15.86], [0.0, 4.17, 17.76], [5.42, 5.21, 18.2], [0.0, 4.17, 19.95], [5.42, 5.21, 20.39], [5.42, 3.13, 22.28], [5.42, 5.21, 24.18], [0.0, 4.17, 24.62], [5.41, 5.21, 26.37], [7.22, 4.17, 26.8], [5.39, 3.15, 28.69], [7.14, 4.21, 30.48], [5.37, 5.27, 31.19], [5.42, 7.31, 7.04], [3.61, 8.35, 7.58], [3.61, 6.26, 9.45], [3.61, 8.34, 11.35], [5.42, 7.3, 11.78], [3.61, 8.34, 13.52], [5.42, 7.3, 13.97], [3.61, 6.26, 15.86], [5.42, 7.3, 17.76], [3.61, 8.34, 18.2], [5.42, 7.3, 19.95], [3.61, 8.34, 20.39], [3.61, 6.26, 22.28], [3.61, 8.34, 24.18], [5.42, 7.3, 24.62], [3.61, 8.34, 26.37], [5.42, 7.3, 26.8], [3.59, 6.26, 28.76], [5.44, 7.33, 30.51], [3.77, 8.46, 31.09], [3.61, 10.44, 7.04], [1.81, 11.48, 7.58], [1.81, 9.39, 9.45], [1.8, 11.47, 11.35], [3.61, 10.43, 11.78], [1.81, 11.47, 13.52], [3.61, 10.43, 13.97], [1.81, 9.38, 15.86], [3.61, 10.43, 17.76], [1.81, 11.47, 18.2], [3.61, 10.43, 19.95], [1.81, 11.47, 20.39], [1.81, 9.38, 22.28], [1.81, 11.47, 24.18], [3.61, 10.43, 24.62], [1.81, 11.47, 26.37], [3.61, 10.43, 26.79], [1.82, 9.35, 28.72], [3.66, 10.45, 30.48], [1.81, 11.38, 31.15], [0.0, 10.44, 7.04], [5.42, 11.48, 7.58], [5.42, 9.39, 9.45], [5.41, 11.47, 11.35], [0.0, 10.43, 11.78], [5.42, 11.47, 13.52], [0.0, 10.43, 13.97], [5.42, 9.38, 15.86], [0.0, 10.43, 17.76], [5.42, 11.47, 18.2], [0.0, 10.43, 19.95], [5.42, 11.47, 20.39], [5.42, 9.38, 22.28], [5.42, 11.47, 24.18], [0.0, 10.43, 24.62], [5.42, 11.47, 26.36], [0.01, 10.43, 26.79], [5.45, 9.4, 28.67], [0.03, 10.41, 30.52], [5.47, 11.46, 31.17], [3.99, 1.64, 56.84], [6.28, 1.64, 55.56], [2.91, 12.07, 55.71], [5.17, 12.07, 54.23], [1.56, 1.63, 54.0], [0.4, 12.07, 52.7], [3.89, 1.64, 52.72], [2.76, 12.06, 50.91], [6.37, 1.64, 50.91], [5.16, 12.06, 49.3], [1.55, 1.64, 49.3], [3.96, 1.63, 47.87], [0.35, 12.06, 47.87], [6.37, 1.64, 46.44], [2.75, 12.06, 46.44], [1.55, 1.64, 44.82], [5.16, 12.06, 44.82], [3.96, 1.64, 43.22], [0.35, 12.06, 43.22], [2.76, 12.06, 41.78], [6.37, 1.63, 41.78], [5.16, 12.06, 40.35], [1.55, 1.64, 40.35], [0.35, 12.06, 38.74], [3.96, 1.64, 38.74], [2.73, 12.06, 36.96], [6.4, 1.59, 37.04], [1.42, 9.97, 35.45], [5.18, 12.07, 35.58], [3.78, 9.84, 34.03], [0.25, 11.94, 34.07], [1.76, 1.17, 32.81], [3.99, 5.81, 56.84], [6.28, 5.81, 55.56], [2.91, 3.73, 55.71], [5.17, 3.73, 54.23], [1.56, 5.8, 54.0], [0.4, 3.73, 52.7], [3.89, 5.81, 52.72], [2.76, 3.72, 50.91], [6.37, 5.81, 50.91], [5.16, 3.72, 49.3], [1.55, 5.81, 49.3], [3.96, 5.81, 47.87], [0.35, 3.72, 47.87], [6.37, 5.81, 46.44], [2.75, 3.72, 46.44], [1.55, 5.81, 44.82], [5.16, 3.72, 44.82], [3.96, 5.81, 43.22], [0.35, 3.72, 43.22], [2.76, 3.72, 41.78], [6.37, 5.81, 41.78], [5.16, 3.72, 40.35], [1.55, 5.81, 40.35], [0.35, 3.72, 38.74], [3.96, 5.81, 38.74], [2.83, 3.68, 37.09], [6.48, 5.6, 37.07], [1.6, 1.7, 35.79], [5.31, 3.71, 35.64], [4.02, 1.65, 34.11], [0.59, 3.55, 34.1], [3.19, 3.88, 32.83], [3.99, 9.98, 56.84], [6.28, 9.98, 55.56], [2.91, 7.9, 55.71], [5.17, 7.9, 54.23], [1.56, 9.97, 54.0], [0.4, 7.9, 52.7], [3.89, 9.98, 52.72], [2.76, 7.89, 50.91], [6.37, 9.98, 50.91], [5.16, 7.89, 49.3], [1.55, 9.98, 49.3], [3.96, 9.98, 47.87], [0.35, 7.89, 47.87], [6.37, 9.98, 46.44], [2.75, 7.89, 46.44], [1.55, 9.98, 44.82], [5.16, 7.89, 44.82], [3.96, 9.98, 43.22], [0.35, 7.89, 43.22], [2.76, 7.89, 41.78], [6.37, 9.98, 41.78], [5.16, 7.89, 40.35], [1.55, 9.98, 40.35], [0.35, 7.89, 38.74], [3.96, 9.98, 38.74], [2.72, 7.85, 37.08], [6.23, 10.0, 37.02], [1.56, 5.75, 35.75], [4.94, 8.12, 35.52], [4.0, 5.86, 34.22], [0.22, 7.88, 34.27], [2.21, 7.33, 32.81]], "largest_force_eV_per_A": 0.018}, "notes_on_the_results": {"warnings": ["Alone, the slab of Ba₂NF has states deep in its gap, as a face that isn't fully reconstructed does. Its bare levels, the dipole and the work may therefore be far from a real surface's, and so may the line-up where the crystals hardly bond.", "The joined cell has rearranged, moving an atom of F in Ba₂NF by 1.9 Å, and another search could end elsewhere."]}, "run_times": ["structure search with the learned potential PET-MAD and D3 (256 atoms): 561 s on 16 vCPUs (AMD EPYC).", "r²SCAN+rVV10 potentials and edges of a bulk crystal in our DFT code, 2 runs (4 to 10 atoms): 5 to 8 s each on 16 vCPUs (AMD EPYC).", "HSE06 band edges of a bulk crystal in our DFT code, 2 runs (4 to 10 atoms): 5 to 9 s each on 16 vCPUs (AMD EPYC).", "r²SCAN+rVV10 relaxation of a slab in our DFT code, 3 runs (96 to 256 atoms): 181 to 1,455 s each on 16 vCPUs (Intel Xeon).", "r²SCAN+rVV10 single point of a slab in our DFT code (256 atoms): 403 s on 60 vCPUs (Intel Xeon).", "r²SCAN+rVV10 single point of a slab in our DFT code, 2 runs (96 to 160 atoms): 137 to 150 s each on 16 vCPUs (Intel Xeon)."]}